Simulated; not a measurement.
{"series": "Adsorption of the hydrogen halides on chlorinated rutile TiO₂(110), with 2.6 terminal Cl and 2.6 bridging Cl per nm²", "what_changes": "the halogen", "about": "These values are gathered from the members' own records, and the series may have further members that aren't given here. A pair of members is compared in the methods that have both. The methods disagree on it if two put it in opposite orders, each by more than any stated margin, and it's otherwise too close to tell if one is within that margin. Signs are counted likewise. A percentage is null where the mean size is within the margin. Agreement between methods doesn't show that they're right.", "quantities": [{"quantity": "adsorption energy, in eV", "methods_and_checks": ["Plane-wave PAW DFT, with one adsorbate in a periodic slab's cell. A learned potential proposed the poses, r²SCAN+rVV10 relaxed the best, and the other functionals took its lowest structure, which they relaxed again on metals and left as it was elsewhere, so another form may be lower in them. Each value is for the lowest structure found in which the adsorbate stays whole, counted from the clean slab and the free adsorbate, and is negative for binding. A member that reacted in every start, or in effect in its lowest structure, is missing. Reactions weren't searched for and no barrier was calculated, so a member with no remark on a lower product may be only metastable too. Members can also differ in their cell, as each one's coverage shows, and unlike surfaces in their slab's thickness and in how fully they're ended."], "members": [{"member": "HF", "note": "0.9 per nm²; F bonded to the surface's Ti at 2.09 Å, hydrogen-bonded; its class is unchecked against measurements", "r²SCAN+rVV10": -1.0, "rev-vdW-DF2": -0.79, "RPBE-D3": -0.57, "HSE06-D3": -0.84, "ωB97M-V": -0.88}, {"member": "HCl", "note": "0.9 per nm²; Cl bonded to the surface's Ti at 2.61 Å, hydrogen-bonded; its class is unchecked against measurements", "r²SCAN+rVV10": -0.68, "rev-vdW-DF2": -0.56, "RPBE-D3": -0.42, "HSE06-D3": -0.69, "ωB97M-V": -0.56}, {"member": "HBr", "note": "0.9 per nm²; Br bonded to the surface's Ti at 2.94 Å, hydrogen-bonded; the search also met a lower product of a reaction, at -1.16 eV in r²SCAN+rVV10; its class is unchecked against measurements", "r²SCAN+rVV10": -0.57, "rev-vdW-DF2": -0.48, "RPBE-D3": -0.43, "HSE06-D3": -0.63, "ωB97M-V": -0.56}], "agreement": {"margin": 0.05, "all methods": {"on_each_member's_sign": {"agree": 3, "disagree": 0}, "on_each_pair's_order": {"agree": 2, "disagree": 0, "too_close_to_tell": 1}}, "rev-vdW-DF2 against r²SCAN+rVV10": {"on_each_member's_sign": {"agree": 3, "disagree": 0}, "on_each_pair's_order": {"agree": 3, "disagree": 0}, "mean_difference": 0.14, "mean_absolute_difference_as_percent_of_the_mean_size": 18.7, "mean_absolute_difference_in_changes_between_members_as_percent_of_their_mean_size": 27.9}, "RPBE-D3 against r²SCAN+rVV10": {"on_each_member's_sign": {"agree": 3, "disagree": 0}, "on_each_pair's_order": {"agree": 2, "disagree": 0, "too_close_to_tell": 1}, "mean_difference": 0.277, "mean_absolute_difference_as_percent_of_the_mean_size": 36.9, "mean_absolute_difference_in_changes_between_members_as_percent_of_their_mean_size": 67.4}, "HSE06-D3 against r²SCAN+rVV10": {"on_each_member's_sign": {"agree": 3, "disagree": 0}, "on_each_pair's_order": {"agree": 3, "disagree": 0}, "mean_difference": 0.03, "mean_absolute_difference_as_percent_of_the_mean_size": 10.2, "mean_absolute_difference_in_changes_between_members_as_percent_of_their_mean_size": 51.2}, "ωB97M-V against r²SCAN+rVV10": {"on_each_member's_sign": {"agree": 3, "disagree": 0}, "on_each_pair's_order": {"agree": 2, "disagree": 0, "too_close_to_tell": 1}, "mean_difference": 0.0833, "mean_absolute_difference_as_percent_of_the_mean_size": 11.1, "mean_absolute_difference_in_changes_between_members_as_percent_of_their_mean_size": 25.6}}}]}